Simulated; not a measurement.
{"material": "P4/nmm AgLaOS(001) on I4₁/a BaMoO₄(001)", "family": "junctions of semiconductors and insulators", "design": {"substrate": "BaMoO4", "film": "AgLaOS", "fit": 1}, "method": "One abrupt interface between two stoichiometric slabs in vacuum, at 0 K, with the film strained to the substrate. Each crystal was relaxed beforehand in r²SCAN+rVV10 in VASP. The learned potential PET-MAD ranked its faces and endings, and with D3 chose the arrangement, and but for a ferromagnet set the film's thinning and inner displacements and each slab's far face, which DFT holds as they are. r²SCAN+rVV10 in our DFT code (PAW, 480 eV, dipole correction) relaxed up to 6 Å on each side of the interface, and the same atoms of each slab alone, for up to three pairs of endings. The values are those of the pair with the highest work of separation less what its two cuts cost in the potential. Band edges are those of the unstrained bulk crystals in HSE06, plus any spin–orbit shift from r²SCAN in VASP, lined up by the atoms' potentials in each slab's middle, and followed to the interface along any field there.", "check_against_measurements": {"summary": "The valence offsets were compared with published measurements on 103 pairs, whatever face was measured, and the conduction offsets on 40, many of them derived from measured gaps. They were 0.91 and 0.93 eV off (root mean square). Half of the valence offsets were within 0.38 eV, but 19 missed by over 1 eV, and the worst by 3.9 eV. Sorted afterwards, those with a face that is said to be made neutral by a partly filled plane, or with a warning of a field, did no better than predicting no change, and those with a gap of over 6 eV were about 1.2 eV off. The work and the dipole are unchecked. About a fifth of the library was added after this comparison: most of its magnets, ordered alloys and semimetals, every crystal of over 24 atoms, and those with Pr, Nd or a noble gas.", "properties": {"valence offset": {"bar": "missed, with a mean error in a change of 0.92 eV, against a bar of 0.35 and 1.76 for predicting no change", "least_change_taken_as_resolved": "0.95 eV"}, "conduction offset": {"bar": "missed, with a mean error in a change of 0.70 eV, against a bar of 0.35 and 1.42 for predicting no change", "least_change_taken_as_resolved": "0.95 eV"}}}, "known_limit": "An outer plane is only partly filled on AgLaOS(001) (which keeps Ag of a plane of Ag₂). Such a face's bare levels may be far from a real surface's, and so may the line-up where the crystals hardly bond. The comparison with measurements didn't count these among its partly filled polar planes. Our DFT code often warns that a k-mesh, which is shifted off Γ, lacks the crystal's symmetry. For 107 bulk crystals with that warning, the HSE06 gaps were within 0.1 eV of VASP's. Its effect on the slabs is untested.", "warnings": ["Nothing tests whether the two crystals would react, or whether this interface could be grown. Other faces, endings or oxygen contents can give very different values."], "substrate": {"formula": "BaMoO4", "space_group": "I4_1/a", "lattice_lengths_A": [5.588, 5.588, 12.626], "face": "(001)", "cells_in_the_ending": 1, "outer_planes_before_relaxing": "O₂, BaMo at 1.0 Å, O₂ at 2.0 Å", "hse06_gap_eV": 5.52, "spin_orbit_coupling_included": true, "bare_ionisation_energy_eV": 7.99, "bare_electron_affinity_eV": 2.47}, "film": {"formula": "AgLaOS", "space_group": "P4/nmm", "lattice_lengths_A": [4.052, 4.052, 9.009], "face": "(001)", "cells_in_the_ending": 1, "outer_planes_before_relaxing": "Ag, S at 1.7 Å", "hse06_gap_eV": 2.39, "spin_orbit_coupling_included": true, "bare_ionisation_energy_eV": 4.5, "bare_electron_affinity_eV": 2.1}, "fit": "2 cells of AgLaOS(001) on 1 of BaMoO₄(001), with [1-10] along [100], in 31.2 Å² and 68 atoms; the film is strained by −2.5% and −2.5% in the plane and +3.0% along its normal", "values": {"valence_offset_eV": 3.69, "conduction_offset_eV": 0.56, "work_of_separation_J_per_m2": 0.73, "shortest_distance_across_A": 2.32, "interface_dipole_eV": 0.19, "alignment": "staggered (type II), with the lower conduction edge in BaMoO₄ and the higher valence edge in AgLaOS"}, "standard_errors": {}, "definitions": {"valence_offset_eV": "The film's valence edge less the substrate's.", "conduction_offset_eV": "The film's conduction edge less the substrate's.", "work_of_separation_J_per_m2": "The energy to part the interface into two relaxed slabs, with the film still strained.", "shortest_distance_across_A": "The shortest distance between an atom of the substrate and one of the film.", "interface_dipole_eV": "How far joining raises the film's levels against the substrate's, from where a common vacuum level puts them."}, "search": ["the learned potential PET-MAD, with D3's dispersion, relaxed 32 placings, and has a work of separation of 0.84 J/m² for this one", "BaMoO₄ ends, before relaxing and in one cell of its face, in O₂, BaMo at 1.0 Å, O₂ at 2.0 Å", "AgLaOS ends, before relaxing and in one cell of its face, in Ag, S at 1.7 Å"], "other_endings": [], "bonding": "shortest distance across 2.32 Å (Ag–O, the film's atom first); contacts within 1.17 times their covalent radii and 0.7 Å of both atoms' shortest: Ag–O 6.4 per nm² at 2.32–2.40 Å", "structure": {"cell_A": [[5.588, 0.0, 0.0], [0.0, 5.588, 0.0], [0.0, 0.0, 50.4]], "symbols": "O O Ba Mo O O O O Ba Mo O O O O Ba Mo O O O O Ba Mo O O O O Ba Mo O O O O Ba Mo O O Ag S La O O La S Ag Ag S La O O La S Ag Ag S La O O La S Ag Ag S La O O La S Ag", "substrate_atoms": 36, "positions_from_the_learned_potential_A": [[1.22, 3.56, 6.74], [4.35, 2.03, 6.74], [2.79, 5.59, 7.68], [5.58, 2.79, 7.73], [4.81, 4.1, 8.68], [0.78, 1.48, 8.67], [3.49, 1.49, 9.84], [2.09, 4.09, 9.84], [5.59, 0.0, 10.82], [2.79, 2.79, 10.82], [1.5, 2.1, 11.81], [4.09, 3.49, 11.81], [4.09, 0.69, 12.99], [1.5, 4.9, 12.99], [0.0, 2.79, 13.98], [2.79, 0.0, 13.98], [2.1, 1.3, 14.97], [3.49, 4.29, 14.97], [0.69, 4.29, 16.14], [4.9, 1.3, 16.14], [2.79, 2.79, 17.13], [0.0, 0.0, 17.13], [4.29, 4.9, 18.13], [1.3, 0.69, 18.13], [1.3, 3.49, 19.3], [4.29, 2.1, 19.3], [2.8, 0.0, 20.21], [0.0, 2.79, 20.28], [4.85, 4.05, 21.3], [0.69, 1.48, 21.28], [3.51, 1.42, 22.51], [1.98, 4.03, 22.29], [0.03, 5.55, 23.43], [2.71, 2.78, 23.31], [1.4, 2.13, 24.29], [3.9, 3.65, 24.32], [5.51, 5.53, 43.66], [1.33, 1.34, 42.36], [4.12, 1.33, 40.71], [5.52, 5.52, 39.46], [5.51, 2.73, 39.44], [1.32, 1.33, 38.17], [4.12, 1.33, 36.59], [5.52, 5.52, 34.8], [5.52, 2.72, 34.8], [1.33, 1.33, 33.01], [4.12, 1.33, 31.44], [5.52, 5.52, 30.2], [5.52, 2.72, 30.18], [1.32, 1.33, 28.87], [4.1, 1.26, 27.29], [5.44, 2.81, 26.04], [2.72, 2.74, 43.66], [4.12, 4.13, 42.36], [1.32, 4.12, 40.71], [2.72, 2.73, 39.46], [2.72, 5.52, 39.44], [4.12, 4.12, 38.17], [1.32, 4.12, 36.59], [2.72, 2.72, 34.8], [2.72, 5.52, 34.8], [4.12, 4.13, 33.01], [1.32, 4.12, 31.44], [2.72, 2.72, 30.19], [2.72, 5.52, 30.18], [4.12, 4.12, 28.93], [1.3, 4.22, 27.33], [3.09, 5.14, 25.94]], "relaxed_positions_A": [[1.22, 3.56, 6.74], [4.35, 2.03, 6.74], [2.79, 5.59, 7.68], [5.58, 2.79, 7.73], [4.81, 4.1, 8.68], [0.78, 1.48, 8.67], [3.49, 1.49, 9.84], [2.09, 4.09, 9.84], [5.59, 0.0, 10.82], [2.79, 2.79, 10.82], [1.5, 2.1, 11.81], [4.09, 3.49, 11.81], [4.09, 0.69, 12.99], [1.5, 4.9, 12.99], [0.0, 2.79, 13.98], [2.79, 0.0, 13.98], [2.1, 1.3, 14.97], [3.49, 4.29, 14.97], [0.69, 4.29, 16.14], [4.9, 1.3, 16.14], [2.79, 2.79, 17.13], [0.0, 0.0, 17.13], [4.29, 4.9, 18.13], [1.3, 0.69, 18.13], [1.3, 3.49, 19.3], [4.29, 2.1, 19.3], [2.81, 0.0, 20.26], [0.01, 2.78, 20.3], [4.85, 4.04, 21.3], [0.68, 1.46, 21.27], [3.52, 1.4, 22.49], [1.97, 4.0, 22.23], [0.04, 5.55, 23.53], [2.71, 2.78, 23.27], [1.4, 2.15, 24.26], [3.89, 3.66, 24.27], [5.5, 5.53, 43.68], [1.31, 1.34, 42.38], [4.1, 1.33, 40.73], [5.5, 5.53, 39.48], [5.5, 2.73, 39.46], [1.31, 1.34, 38.19], [4.1, 1.34, 36.61], [5.5, 5.52, 34.82], [5.5, 2.73, 34.82], [1.31, 1.34, 33.03], [4.1, 1.33, 31.46], [5.5, 5.53, 30.2], [5.5, 2.73, 30.17], [1.31, 1.33, 28.89], [4.03, 1.26, 27.19], [5.48, 2.74, 26.03], [2.7, 2.74, 43.68], [4.1, 4.13, 42.38], [1.31, 4.13, 40.73], [2.7, 2.73, 39.48], [2.7, 5.53, 39.46], [4.1, 4.13, 38.19], [1.31, 4.13, 36.61], [2.7, 2.73, 34.82], [2.71, 5.52, 34.82], [4.1, 4.13, 33.03], [1.31, 4.13, 31.46], [2.7, 2.73, 30.19], [2.7, 5.53, 30.18], [4.1, 4.13, 28.93], [1.26, 4.24, 27.29], [3.05, 5.09, 25.89]], "largest_force_eV_per_A": 0.071}, "notes_on_the_results": {"warnings": ["In the slab of AgLaOS, the elements' potentials have shifted from the bulk's by amounts that differ by 0.30 eV, and their mean places its edges."]}, "run_times": ["structure search with the learned potential PET-MAD and D3 (68 atoms): 139 s on 16 vCPUs (AMD EPYC).", "r²SCAN+rVV10 potentials and edges of a bulk crystal in our DFT code, 2 runs (8 to 12 atoms): 6 to 13 s each on 16 vCPUs (AMD EPYC, Intel Xeon).", "HSE06 band edges of a bulk crystal in our DFT code, 2 runs (8 to 12 atoms): 9 to 17 s each on 16 vCPUs (AMD EPYC, Intel Xeon).", "r²SCAN+rVV10 relaxation of a slab in our DFT code, 3 runs (32 to 68 atoms): 46 to 202 s each on 16 vCPUs (AMD EPYC, Intel Xeon).", "r²SCAN+rVV10 single point of a slab in our DFT code, 3 runs (32 to 68 atoms): 13 to 62 s each on 16 vCPUs (AMD EPYC)."]}